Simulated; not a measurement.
{"title": "B dissolved in Ta, between its sites and at its vacancies", "series": ["B in elemental metals, at vacancies", "B in elemental metals, between the sites", "Light impurities in Ta, at vacancies", "Light impurities in Ta, between the sites"], "method": "Plane-wave PAW DFT in VASP 6.6.1, in a neutral periodic cell of the ideal crystal, of fixed size, with no spin–orbit coupling. The supercells have no spin, though PBEsol tested the guest's main structures for a moment. The learned potentials PET-OMat-S 1.0 and PET-MAD-S 1.6 proposed structures and shaped the optimiser's steps, and give none of the values. r²SCAN relaxed them with quicker settings: a coarse 2×2×2 k-mesh, a smearing of 0.2 eV, a cutoff of 400 eV, and softer PAW datasets, some with fewer semicore shells. Those also gave the guest's force constants, by central differences with the host held still. Its final energies are single points at 500 eV, with the recommended or harder datasets, on a 4×4×4 mesh in the coarse mesh's density (Harris's energy), extrapolated from a smearing of 0.1 eV to none. For those each structure was given any symmetry that it had within 0.1 Å, and stretched to those datasets' lattice, which was relaxed at 800 eV. r²SCAN+rVV10, PBEsol and RPBE gave single points at those structures on the coarse mesh, stretched to each one's own lattice (for r²SCAN+rVV10 only to first order, by the pressure), and take r²SCAN's correction for the mesh and its force constants. Each relaxed its own gases and elements.", "search": "Each potential relaxed the guest from starts all over the crystal and within 2.8 Å of each vacancy, and shook the lowest forms. r²SCAN screened the unlike low ones by single points, and relaxed the likeliest. A lower form can be missed, and the guest meets no other defect or guest. Twenty random cases were searched again, harder and from another seed but with the same potentials. They gave no lower interstitial, and one trap that was 0.04 eV lower. ", "definitions": "A solution energy is that of putting one guest atom in the crystal, in the lowest form found, and is positive where that costs energy. It's static unless it has the zero-point energies, of the guest and the gas alone. At a vacancy the guest may take the empty site or lie beside it, and the removed atom joins the host. A binding energy is that gained when an interstitial guest meets a vacancy that is already there. A solubility is the guests per host atom in equilibrium with 1 bar of each named gas, for an ideal gas and guests that don't meet. Above about −2 it only says how far the guest's activity must fall for the solution to be dilute, and any compound that the guest forms with the host would cap it. Values at a temperature count the guest's own harmonic vibrations and its equivalent places, but not the host's vibrations, expansion, melting or changes of phase, which can be worth a decade or two. A relaxation volume is the defect's swelling of the crystal at a fixed shape: the rise in the cell's pressure times its volume, over the bulk modulus for an even scaling of the perfect crystal. A free crystal's can differ much where the crystal is anisotropic or its atoms shift under pressure, and a small one even in sign. The strain energy is roughly what the even swelling would release, and hasn't been taken off.", "known_errors": "The main method was set against measurements of B, C, N or O in metals, few of which are the metals of chips: 4 heats of solution were off by 35% on average (0.32 eV, at worst 0.76, and 1 too high), and their changes between hosts by 29%, with the right sign in 3 of the 3 large ones; 3 heats of solution under −2 eV were off by 3% on average (0.18 eV, at worst 0.25, and 2 too high), and their changes between hosts by 15%, with the right sign in 2 of the 2 large ones; 3 solubilities were off by 1.6 decades on average (at worst 1.6, and 1 too high). That missed our marks for the heats of solution. Any other quantity here is unchecked. In tests, a still finer mesh moved solution and binding energies by up to 0.07 eV (6%) in eight cases, harder datasets at 600 eV by up to 0.04 eV (1%) in six, and a self-consistent density moved five solution energies by up to 0.03 eV (1%). Seventeen metals' vacancies were within 3% of a second program's. The fine mesh's own correction can be 0.6 eV (20 to 60%), so the other methods, which borrow it, aren't wholly independent. The cell's size wasn't tested. Relaxation volumes come from the coarse mesh, and were up to 12% off for five interstitials, and probably about 20% for copper's vacancy, though one doubtful test gave 50%.", "host": {"name": "Ta", "structure": "body-centred cubic", "space_group": "Im-3m (229)", "r²SCAN lattice constants, Å": [3.308, 3.308, 3.308], "r²SCAN bulk modulus, under a uniform stretch with no relaxation, GPa": 202, "supercell": "108 sites, about 14 Å or more from their images"}, "forms": {"as an interstitial": {"solution energy, eV": {"from α-rhombohedral B": {"static": {"r²SCAN": -0.08, "r²SCAN+rVV10": -0.06, "PBEsol": 0.21, "RPBE": -0.02}}, "from B₂H₆, leaving H₂": {"static": {"r²SCAN": 0.05, "r²SCAN+rVV10": -0.02, "PBEsol": 0.27, "RPBE": 0.12}, "with zero-point energies": {"r²SCAN": -0.27, "r²SCAN+rVV10": -0.34, "PBEsol": -0.04, "RPBE": -0.18}}}, "agreement": "r²SCAN, r²SCAN+rVV10, PBEsol and RPBE put the static solution energy from α-rhombohedral B from -0.08 to 0.21 eV, a spread of 362% of r²SCAN's value, and differ on its sign.", "log₁₀ of the solubility in this form": {"under B₂H₆ and H₂": {"100 °C": {"r²SCAN": 7.4, "r²SCAN+rVV10": 8.4, "PBEsol": 4.3, "RPBE": 6.3}, "400 °C": {"r²SCAN": 6.6, "r²SCAN+rVV10": 7.1, "PBEsol": 4.8, "RPBE": 5.9}, "800 °C": {"r²SCAN": 6.3, "r²SCAN+rVV10": 6.6, "PBEsol": 5.2, "RPBE": 5.9}}}, "r²SCAN's lowest form": {"form": "The guest lies 1.65 Å from the nearest site, which is one of Ta.", "guest's nearest atoms' distances, Å": {"Ta": [2.1, 2.1, 2.27, 2.27, 2.27, 2.27]}, "guest's Bader charge, e": -1.68, "guest's Bader volume, Å³": 11.1, "quanta of the guest's vibrations, meV": [70, 70, 103], "relaxation volume, Å³": 10.5, "strain energy of the fixed cell, eV": 0.04, "atoms around the guest (x y z from it, Å)": "Ta -2.10 0.00 0.00; Ta 2.10 0.00 0.00; Ta 0.00 -1.60 -1.60; Ta 0.00 1.60 -1.60; Ta 0.00 -1.60 1.60; Ta 0.00 1.60 1.60; Ta 1.68 0.00 -3.29; Ta 1.68 -3.29 0.00"}}, "at a vacancy": {"lone vacancy's formation energy, eV": {"r²SCAN": 3.07, "r²SCAN+rVV10": 3.19, "PBEsol": 3.2, "RPBE": 2.88}, "solution energy, with the making of the vacancy, eV": {"from α-rhombohedral B": {"static": {"r²SCAN": 1.83, "r²SCAN+rVV10": 1.85, "PBEsol": 1.92, "RPBE": 1.83}}, "from B₂H₆, leaving H₂": {"static": {"r²SCAN": 1.96, "r²SCAN+rVV10": 1.88, "PBEsol": 1.97, "RPBE": 1.97}, "with zero-point energies": {"r²SCAN": 1.56, "r²SCAN+rVV10": 1.48, "PBEsol": 1.58, "RPBE": 1.58}}}, "binding energy, eV": {"static": {"r²SCAN": 1.16, "r²SCAN+rVV10": 1.28, "PBEsol": 1.5, "RPBE": 1.03}, "with zero-point energies": {"r²SCAN": 1.24, "r²SCAN+rVV10": 1.36, "PBEsol": 1.57, "RPBE": 1.11}}, "agreement": "r²SCAN, r²SCAN+rVV10, PBEsol and RPBE put the static binding energy from 1.03 to 1.50 eV, a spread of 41% of r²SCAN's value.", "log₁₀ of the vacancies per host atom that would trap half of the guests": {"100 °C": {"r²SCAN": -17.7, "r²SCAN+rVV10": -19.3, "PBEsol": -22.2, "RPBE": -15.9}, "400 °C": {"r²SCAN": -10.5, "r²SCAN+rVV10": -11.4, "PBEsol": -13.0, "RPBE": -9.5}, "800 °C": {"r²SCAN": -7.2, "r²SCAN+rVV10": -7.7, "PBEsol": -8.8, "RPBE": -6.6}}, "log₁₀ of the solubility in this form, with vacancies in equilibrium": {"under B₂H₆ and H₂": {"100 °C": {"r²SCAN": -16.4, "r²SCAN+rVV10": -15.4, "PBEsol": -16.7, "RPBE": -16.7}, "400 °C": {"r²SCAN": -5.9, "r²SCAN+rVV10": -5.4, "PBEsol": -6.1, "RPBE": -6.1}, "800 °C": {"r²SCAN": -0.9, "r²SCAN+rVV10": -0.6, "PBEsol": -1.1, "RPBE": -1.1}}}, "in r²SCAN": {"form": "The guest is on a site of Ta, 0.62 Å from its centre.", "guest's nearest atoms' distances, Å": {"Ta": [2.51, 2.51, 2.51, 2.51, 2.65, 3.12, 3.12, 3.12, 3.12]}, "guest's Bader charge, e": -1.22, "guest's Bader volume, Å³": 14.8, "quanta of the guest's vibrations, meV": [20, 33, 33], "relaxation volume, Å³": -8.3, "strain energy of the fixed cell, eV": 0.02, "atoms around the guest (x y z from it, Å)": "Ta 1.63 1.63 -1.01; Ta -1.63 -1.63 -1.01; Ta 1.63 -1.63 -1.01; Ta -1.63 1.63 -1.01; Ta 0.00 0.00 -2.65; Ta 1.56 -1.56 2.20; Ta -1.56 1.56 2.20; Ta 1.56 1.56 2.20; Ta -1.56 -1.56 2.20; Ta 3.33 0.00 0.60; Ta 0.00 3.33 0.60; Ta -3.33 0.00 0.60; Ta 0.00 -3.33 0.60"}}}, "run_times": ["a perfect crystal, relaxed in r²SCAN in VASP, 4 runs (1 to 12 atoms): 37 to 417 s each on 32 vCPUs (AMD EPYC, Intel Xeon).", "a perfect crystal, relaxed in PBEsol in VASP, 3 runs (1 to 12 atoms): 37 to 209 s each on 32 vCPUs (AMD EPYC, Intel Xeon).", "a perfect crystal, relaxed in RPBE in VASP, 3 runs (1 to 12 atoms): 53 to 324 s each on 32 vCPUs (AMD EPYC).", "a perfect crystal, relaxed in r²SCAN+rVV10 in VASP, 3 runs (1 to 12 atoms): 51 to 400 s each on 32 vCPUs (AMD EPYC, Intel Xeon).", "a reference gas, relaxed in r²SCAN in VASP, with its vibrations, 2 runs (2 to 8 atoms): 197 to 926 s each on 16 vCPUs (AMD EPYC).", "a reference gas, relaxed in PBEsol in VASP, with its vibrations, 2 runs (2 to 8 atoms): 195 to 347 s each on 16 vCPUs (AMD EPYC).", "a reference gas, relaxed in RPBE in VASP, with its vibrations, 2 runs (2 to 8 atoms): 90 to 338 s each on 16 vCPUs (AMD EPYC).", "a reference gas, relaxed in r²SCAN+rVV10 in VASP, with its vibrations, 2 runs (2 to 8 atoms): 550 to 2,376 s each on 16 vCPUs (AMD EPYC).", "single points in r²SCAN and r²SCAN+rVV10 in VASP, with Bader charges by critic2, and r²SCAN's levels on the fine mesh, 5 runs (107 to 109 atoms): 4,121 to 9,683 s each on 32 vCPUs (AMD EPYC, Intel Xeon).", "a PBEsol single point in VASP, on the coarse mesh, 5 runs (107 to 109 atoms): 1,259 to 1,699 s each on 16 vCPUs (AMD EPYC, Intel Xeon).", "a RPBE single point in VASP, on the coarse mesh, 5 runs (107 to 109 atoms): 1,279 to 1,740 s each on 16 vCPUs (AMD EPYC, Intel Xeon).", "a search for forms and paths with the learned potential PET-OMat-S 1.0, which only proposes structures (109 atoms): 373 s on 8 vCPUs (AMD EPYC).", "a search for forms and paths with the learned potential PET-MAD-S 1.6, which only proposes structures (109 atoms): 398 s on 8 vCPUs (AMD EPYC).", "the choice of the next runs, with any further paths from the learned potential PET-OMat-S 1.0, 3 runs: 1 to 2 s each on 4 vCPUs (AMD EPYC, Intel Xeon).", "a r²SCAN single point in VASP, to screen a proposed structure, 13 runs (107 to 109 atoms): 1,090 to 2,913 s each on 16 vCPUs (AMD EPYC, Intel Xeon).", "a r²SCAN relaxation in VASP, with the guest's force constants, 4 runs (108 to 109 atoms): 4,337 to 15,243 s each on 32 vCPUs (AMD EPYC, Intel Xeon).", "a r²SCAN search for a saddle in VASP, with the guest's force constants and a descent to its ends (109 atoms): 6,311 s on 32 vCPUs (AMD EPYC).", "PBEsol single points in VASP, with and without spin, 3 runs (108 to 109 atoms): 2,967 to 3,770 s each on 16 vCPUs (AMD EPYC, Intel Xeon).", "a search for single sites' forms with the learned potential PET-MAD-S 1.6, which only proposes structures (107 atoms): 177 s on 4 vCPUs (AMD EPYC).", "a search for single sites' forms with the learned potential PET-OMat-S 1.0, which only proposes structures (107 atoms): 128 s on 4 vCPUs (AMD EPYC).", "a r²SCAN relaxation in VASP (107 atoms): 2,723 s on 32 vCPUs (AMD EPYC).", "a search for the guest's forms at a vacancy with the learned potential PET-OMat-S 1.0, which only proposes structures (108 atoms): 418 s on 8 vCPUs (Intel Xeon).", "a search for the guest's forms at a vacancy with the learned potential PET-MAD-S 1.6, which only proposes structures (108 atoms): 555 s on 8 vCPUs (Intel Xeon)."]}